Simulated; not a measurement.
{"series": "Slip in hcp Cd", "what_changes": "the fault or slip", "about": "These values are gathered from the members' own records, and the series may have further members that aren't given here. A pair of members is compared in the methods that have both. The methods disagree on it if two put it in opposite orders, each by more than any stated margin, and it's otherwise too close to tell if one is within that margin. Signs are counted likewise. A percentage is null where the mean size is within the margin. Agreement between methods doesn't show that they're right.", "quantities": [{"quantity": "the highest energy on the straight path, in mJ/m²", "methods_and_checks": ["r²SCAN relaxed a member in the DFT code, with plane waves and PAW, and any other functional is a single point on that structure, scaled to its own volume but for HSE06 and TASK. The energy of slip hasn't been checked against measurements."], "members": [{"member": "slip by 1/3[-1 -1 2 3] on (1 1 -2 2)", "r2SCAN": 424.0, "PBEsol": 466.0, "RPBE": 264.0, "LDA": 505.0}, {"member": "slip by 1/3[-1 2 -1 0] on (1 0 -1 0)", "r2SCAN": 379.0, "PBEsol": 387.0, "RPBE": 193.0, "LDA": 430.0}, {"member": "slip by 1/3[-1 2 -1 0] on (1 0 -1 1)", "r2SCAN": 314.0, "PBEsol": 332.0, "RPBE": 162.0, "LDA": 359.0}, {"member": "slip by 1/3[1 -1 0 0] on (0 0 0 1)", "r2SCAN": 68.9, "PBEsol": 76.6, "RPBE": 26.9, "LDA": 83.1}, {"member": "slip by 1/3[2 -1 -1 0] on (0 0 0 1)", "note": "The free path has a cusp or a jump between two of its points, so its true top may lie between them.", "r2SCAN": 141.0, "PBEsol": 158.0, "RPBE": 68.3, "LDA": 169.0}], "agreement": {"margin": 5.0, "all methods": {"on_each_member's_sign": {"agree": 5, "disagree": 0}, "on_each_pair's_order": {"agree": 10, "disagree": 0}}, "PBEsol against r2SCAN": {"on_each_member's_sign": {"agree": 5, "disagree": 0}, "on_each_pair's_order": {"agree": 10, "disagree": 0}, "mean_difference": 18.5, "mean_absolute_difference_as_percent_of_the_mean_size": 7.0, "mean_absolute_difference_in_changes_between_members_as_percent_of_their_mean_size": 8.3}, "RPBE against r2SCAN": {"on_each_member's_sign": {"agree": 5, "disagree": 0}, "on_each_pair's_order": {"agree": 10, "disagree": 0}, "mean_difference": -123.0, "mean_absolute_difference_as_percent_of_the_mean_size": 46.2, "mean_absolute_difference_in_changes_between_members_as_percent_of_their_mean_size": 39.6}, "LDA against r2SCAN": {"on_each_member's_sign": {"agree": 5, "disagree": 0}, "on_each_pair's_order": {"agree": 10, "disagree": 0}, "mean_difference": 43.8, "mean_absolute_difference_as_percent_of_the_mean_size": 16.5, "mean_absolute_difference_in_changes_between_members_as_percent_of_their_mean_size": 16.5}}}, {"quantity": "the highest energy on the path that relaxes sideways, in mJ/m²", "methods_and_checks": ["r²SCAN relaxed a member in the DFT code, with plane waves and PAW, and any other functional is a single point on that structure, scaled to its own volume but for HSE06 and TASK. The energy of slip hasn't been checked against measurements."], "members": [{"member": "slip by 1/3[-1 -1 2 3] on (1 1 -2 2)", "r2SCAN": 332.0, "PBEsol": 337.0, "RPBE": 187.0, "LDA": 373.0}, {"member": "slip by 1/3[-1 2 -1 0] on (1 0 -1 1)", "r2SCAN": 276.0, "PBEsol": 312.0, "RPBE": 152.0, "LDA": 332.0}, {"member": "slip by 1/3[2 -1 -1 0] on (0 0 0 1)", "note": "The free path has a cusp or a jump between two of its points, so its true top may lie between them.", "r2SCAN": 69.2, "PBEsol": 73.3, "RPBE": 24.6, "LDA": 80.2}], "agreement": {"margin": 5.0, "all methods": {"on_each_member's_sign": {"agree": 3, "disagree": 0}, "on_each_pair's_order": {"agree": 3, "disagree": 0}}, "PBEsol against r2SCAN": {"on_each_member's_sign": {"agree": 3, "disagree": 0}, "on_each_pair's_order": {"agree": 3, "disagree": 0}, "mean_difference": 15.0, "mean_absolute_difference_as_percent_of_the_mean_size": 6.7, "mean_absolute_difference_in_changes_between_members_as_percent_of_their_mean_size": 12.1}, "RPBE against r2SCAN": {"on_each_member's_sign": {"agree": 3, "disagree": 0}, "on_each_pair's_order": {"agree": 3, "disagree": 0}, "mean_difference": -105.0, "mean_absolute_difference_as_percent_of_the_mean_size": 46.3, "mean_absolute_difference_in_changes_between_members_as_percent_of_their_mean_size": 38.2}, "LDA against r2SCAN": {"on_each_member's_sign": {"agree": 3, "disagree": 0}, "on_each_pair's_order": {"agree": 3, "disagree": 0}, "mean_difference": 36.0, "mean_absolute_difference_as_percent_of_the_mean_size": 15.9, "mean_absolute_difference_in_changes_between_members_as_percent_of_their_mean_size": 17.1}}}]}